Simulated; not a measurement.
{"material": "P6₃/mmc Re(0001) on Pmc2₁ AlInN₂(010) [wurtzite (10-10)]", "family": "metals on semiconductors and insulators", "design": {"substrate": "AlInN2", "film": "Re", "fit": 1}, "method": "One abrupt interface between two stoichiometric slabs in vacuum, at 0 K, with the film strained to the substrate. Indices are on the axes of each space group's standard setting. Each crystal was relaxed beforehand in r²SCAN+rVV10 in VASP. The learned potential PET-MAD ranked its faces and endings, and with D3 chose the arrangement, and but for magnetic metals and some other magnets set the film's thinning and inner displacements and each slab's far face, which DFT holds as they are. r²SCAN+rVV10 in our DFT code (PAW, 480 eV, dipole correction) relaxed up to 6 Å on each side of the interface, and the same atoms of each slab alone, for up to three pairs of endings. The values are those of the pair with the highest work of separation less the cost of its two cuts, which is the potential's less what the bare slabs gain in DFT. Band edges are those of the unstrained bulk crystals in HSE06, plus any spin–orbit shift from r²SCAN in VASP, lined up by the atoms' potentials in each slab's middle, and followed to the interface along any field there.", "check_against_measurements": {"summary": "The barriers were compared with published measurements on 249 pairs, whatever face was measured and with a pair's two barriers related by its measured gap, and were 0.45 eV off for electrons and 0.53 for holes (root mean square), with the largest misses on wide gaps. Their differences between two substrates under one metal beat predicting none, though for electrons only narrowly without the gaps of over 5 eV, but those between two metals on one substrate didn't: they were 0.44 eV off against 0.38, though 70% of those measured at 0.2 eV or more had the right sign. The works were compared with those of 62 pairs, mostly from liquid drops on ceramics or glass and then raised by 28% (the median by which the solid metals' calculated surface energies exceed their liquids' measured surface tensions), and were 0.76 J/m² too high on average, most of all on nitrides, SiC and diamond, and their differences were worse than predicting none (1.04 against 0.54 J/m²). The dipole is unchecked. Where two metals' barriers were calculated to differ by 0.65 eV or more, the measured difference was typically a third of that, so a ranking of metals is the calculation's, and may not hold in real contacts. The 25 electron barriers that were calculated at 0.6 eV or less, with 1.5 eV or more for holes, were 0.5 eV too low on average. About a fifth of the library was added after this comparison: most of its magnets, ordered alloys and semimetals, every crystal of over 24 atoms, and those with Pr, Nd or a noble gas. Eleven electron barriers with those metals, seven of them Cr's, were then 0.77 eV off, or 0.43 without Cr on BN, which was 2.2 eV too low. Three more were stopped unfinished.", "properties": {"electron barrier": {"bar": "missed, with an error in a change of substrate of 0.63 eV, against a bar of 0.40 and 1.31 for predicting no change", "least_change_taken_as_resolved": "0.65 eV"}, "hole barrier": {"bar": "missed, with an error in a change of substrate of 0.80 eV, against a bar of 0.40 and 1.71 for predicting no change", "least_change_taken_as_resolved": "0.8 eV"}}, "failed": {"a barrier's change between two metals on one substrate": "an error of 0.44 eV, against a bar of 0.40 and 0.38 for predicting no change", "work of separation": "an error in a change of 1.04 J/m², against a bar of 0.45 and 0.54 for predicting no change"}}, "known_limit": "Against measurements of liquid metals on crystals with a gap, this method's works of separation did worse than predicting no change. They are those of ideal, clean faces, and can be many times the measured ones, above all on diamond, SiC and nitrides.", "warnings": ["Under this face, AlInN₂'s ordered cell has planes with unlike shares of In and Al, where a random alloy's are alike. So its bare levels and the values belong to this ordering and ending, and needn't be the alloy's.", "AlInN₂ is a small ordered cell, which stands for a crystal whose mixed atoms are usually disordered. Its gap and band edges may differ from a random one's by a few tenths of an eV.", "Nothing tests how far the two crystals would react in time, or whether this interface could be grown. Other faces, endings or oxygen contents can give very different values."], "substrate": {"formula": "AlInN2", "space_group": "Pmc2_1", "lattice_lengths_A": [3.288, 5.762, 5.368], "face": "(010)", "cells_in_the_ending": 1, "outer_planes_before_relaxing": "InN, AlN at 1.0 Å, AlN at 2.7 Å", "on_the_relaxed_bare_face": "each element's outermost atom lies at a depth of 0.0 Å for N, 0.1 Å for In and 0.8 Å for Al", "hse06_gap_eV": 2.51, "r2scan_rvv10_gap_without_spin_orbit_coupling_eV": 1.75, "spin_orbit_coupling_included": true, "bare_ionisation_energy_eV": 6.04, "bare_electron_affinity_eV": 3.53}, "film": {"formula": "Re", "space_group": "P6_3/mmc", "lattice_lengths_A": [2.751, 2.751, 4.448], "face": "(0001)", "cells_in_the_ending": 1, "outer_planes_before_relaxing": "Re, Re at 2.2 Å", "note": "The lattice lengths are the unstrained crystal's, and the bare levels the strained film's.", "bare_work_function_eV": 5.01}, "fit": "8 cells of Re(0001) on 3 of AlInN₂(010), with [11-20] along [001], in 53.0 Å² and 144 atoms; the film is strained by +3.5% and −2.4% in the plane and −0.3% along its normal", "values": {"electron_barrier_eV": 0.4, "hole_barrier_eV": 2.11, "work_of_separation_J_per_m2": 2.69, "shortest_distance_across_A": 1.95, "interface_dipole_eV": 1.08}, "standard_errors": {}, "definitions": {"electron_barrier_eV": "The substrate's conduction edge less the Fermi level.", "hole_barrier_eV": "The Fermi level less the substrate's valence edge.", "work_of_separation_J_per_m2": "The energy to part the interface into two relaxed slabs, with the film still strained.", "shortest_distance_across_A": "The shortest distance between an atom of the substrate and one of the film.", "interface_dipole_eV": "How far joining raises the film's levels against the substrate's, from where a common vacuum level puts them."}, "search": ["the learned potential PET-MAD, with D3's dispersion, relaxed 32 placings, and has a work of separation of 2.98 J/m² for this one", "AlInN₂ ends, before relaxing and in one cell of its face, in InN, AlN at 1.0 Å, AlN at 2.7 Å", "Re ends, before relaxing and in one cell of its face, in Re, Re at 2.2 Å", "AlInN₂'s indices are on its ordered cell's axes, and its (010) is the (10-10) face of its parent wurtzite"], "other_endings": [], "bonding": "shortest distance across 1.95 Å (Re–N, the film's atom first); contacts within 1.17 times their covalent radii and 0.7 Å of both atoms' shortest: Re–N 9.4 per nm² at 1.95–2.43 Å, Re–In 13.2 per nm² at 2.68–3.11 Å, Re–Al 1.9 per nm² at 2.91 Å", "structure": {"cell_A": [[0.0, 5.368, 0.0], [-9.864, 0.0, 0.0], [0.0, 0.0, 48.0]], "symbols": "In N Al N N Al N In In N Al N N Al N In In N Al N N Al N In In N Al N N Al N In In N Al N N Al N In In N Al N N Al N In In N Al N N Al N In In N Al N N Al N In In N Al N N Al N In In N Al N N Al N In In N Al N N Al N In In N Al N N Al N In Re Re Re Re Re Re Re Re Re Re Re Re Re Re Re Re Re Re Re Re Re Re Re Re Re Re Re Re Re Re Re Re Re Re Re Re Re Re Re Re Re Re Re Re Re Re Re Re", "substrate_atoms": 96, "positions_from_the_learned_potential_A": [[-6.58, 5.17, 7.12], [-6.58, 3.13, 6.96], [-4.93, 2.66, 7.74], [-4.93, 0.78, 7.98], [-4.93, 3.48, 9.5], [-4.93, 5.35, 9.72], [-6.58, 0.51, 10.53], [-6.58, 2.69, 10.6], [-6.58, 5.36, 12.63], [-6.58, 3.18, 12.71], [-4.93, 2.67, 13.57], [-4.93, 0.8, 13.73], [-4.93, 3.48, 15.27], [-4.93, 5.36, 15.42], [-6.58, 0.5, 16.28], [-6.58, 2.68, 16.36], [-6.58, 5.36, 18.39], [-6.58, 3.18, 18.47], [-4.93, 2.67, 19.33], [-4.93, 0.8, 19.49], [-4.93, 3.48, 21.03], [-4.93, 5.36, 21.18], [-6.58, 0.5, 22.05], [-6.58, 2.68, 22.13], [-6.56, 0.01, 24.15], [-6.56, 3.19, 24.2], [-4.93, 2.68, 25.04], [-4.93, 0.82, 25.35], [-4.94, 3.55, 26.69], [-4.93, 0.02, 27.03], [-6.56, 0.4, 28.17], [-6.58, 2.88, 27.84], [-3.29, 5.17, 7.12], [-3.29, 3.13, 6.96], [-1.64, 2.66, 7.74], [-1.65, 0.78, 7.98], [-1.65, 3.48, 9.5], [-1.64, 5.35, 9.72], [-3.29, 0.51, 10.53], [-3.29, 2.69, 10.6], [-3.29, 5.36, 12.63], [-3.29, 3.18, 12.71], [-1.64, 2.67, 13.57], [-1.64, 0.8, 13.73], [-1.64, 3.48, 15.27], [-1.64, 5.36, 15.42], [-3.29, 0.5, 16.28], [-3.29, 2.68, 16.36], [-3.29, 5.36, 18.39], [-3.29, 3.18, 18.47], [-1.64, 2.67, 19.33], [-1.64, 0.8, 19.49], [-1.64, 3.48, 21.03], [-1.64, 5.36, 21.18], [-3.29, 0.5, 22.05], [-3.29, 2.68, 22.13], [-3.3, 0.01, 24.15], [-3.3, 3.19, 24.2], [-1.65, 2.68, 25.02], [-1.67, 0.81, 25.28], [-1.65, 3.53, 26.66], [-1.63, 0.0, 26.98], [-3.27, 0.39, 28.14], [-3.28, 2.89, 27.82], [-0.0, 5.17, 7.12], [-0.0, 3.13, 6.96], [-8.22, 2.66, 7.74], [-8.22, 0.78, 7.98], [-8.22, 3.48, 9.5], [-8.22, 5.35, 9.72], [-0.0, 0.51, 10.53], [-0.0, 2.69, 10.6], [0.0, 5.36, 12.63], [0.0, 3.18, 12.71], [-8.22, 2.67, 13.57], [-8.22, 0.8, 13.73], [-8.22, 3.48, 15.27], [-8.22, 5.36, 15.42], [0.0, 0.5, 16.28], [0.0, 2.68, 16.36], [0.0, 5.36, 18.39], [0.0, 3.18, 18.47], [-8.22, 2.67, 19.33], [-8.22, 0.8, 19.49], [-8.22, 3.48, 21.03], [-8.22, 5.36, 21.18], [0.0, 0.5, 22.05], [0.0, 2.68, 22.13], [-9.86, 0.01, 24.16], [-9.86, 3.19, 24.21], [-8.2, 2.68, 25.03], [-8.19, 0.81, 25.29], [-8.2, 3.53, 26.67], [-8.23, 0.0, 26.99], [-0.0, 0.51, 27.79], [-0.0, 2.74, 27.74], [-1.59, 0.41, 41.04], [-2.44, 1.75, 38.93], [-1.59, 0.4, 36.68], [-2.44, 1.73, 34.47], [-1.56, 0.39, 32.16], [-2.47, 1.71, 30.11], [-8.99, 4.43, 41.04], [-9.84, 0.4, 38.93], [-8.99, 4.43, 36.68], [-9.86, 0.41, 34.52], [-8.94, 4.47, 32.31], [-9.8, 0.4, 29.84], [-1.59, 3.09, 41.04], [-2.44, 4.43, 38.93], [-1.59, 3.09, 36.68], [-2.45, 4.44, 34.48], [-1.65, 3.08, 32.3], [-2.52, 4.49, 30.04], [-8.99, 1.75, 41.04], [-9.84, 3.09, 38.93], [-8.99, 1.74, 36.68], [-9.83, 3.09, 34.47], [-9.0, 1.72, 32.26], [-0.01, 3.2, 30.33], [-6.52, 0.41, 41.04], [-7.37, 1.75, 38.93], [-6.53, 0.4, 36.68], [-7.37, 1.74, 34.47], [-6.5, 0.41, 32.22], [-7.42, 1.73, 30.15], [-4.05, 4.43, 41.04], [-4.9, 0.4, 38.93], [-4.06, 4.43, 36.68], [-4.9, 0.4, 34.49], [-4.07, 4.46, 32.18], [-4.87, 0.41, 29.83], [-6.52, 3.09, 41.04], [-7.37, 4.43, 38.93], [-6.53, 3.09, 36.68], [-7.35, 4.43, 34.5], [-6.55, 3.1, 32.24], [-7.34, 4.49, 30.08], [-4.05, 1.75, 41.04], [-4.9, 3.09, 38.93], [-4.06, 1.74, 36.68], [-4.88, 3.09, 34.45], [-4.07, 1.73, 32.19], [-4.93, 3.09, 30.16]], "relaxed_positions_A": [[-6.58, 5.17, 7.12], [-6.58, 3.13, 6.96], [-4.93, 2.66, 7.74], [-4.93, 0.78, 7.98], [-4.93, 3.48, 9.5], [-4.93, 5.35, 9.72], [-6.58, 0.51, 10.53], [-6.58, 2.69, 10.6], [-6.58, 5.36, 12.63], [-6.58, 3.18, 12.71], [-4.93, 2.67, 13.57], [-4.93, 0.8, 13.73], [-4.93, 3.48, 15.27], [-4.93, 5.36, 15.42], [-6.58, 0.5, 16.28], [-6.58, 2.68, 16.36], [-6.58, 5.36, 18.39], [-6.58, 3.18, 18.47], [-4.93, 2.67, 19.33], [-4.93, 0.8, 19.49], [-4.93, 3.48, 21.03], [-4.93, 5.36, 21.18], [-6.58, 0.5, 22.05], [-6.58, 2.68, 22.13], [-6.57, -0.0, 24.16], [-6.57, 3.19, 24.2], [-4.93, 2.67, 25.05], [-4.92, 0.8, 25.27], [-4.93, 3.48, 26.7], [-4.93, -0.05, 26.94], [-6.46, 0.43, 28.02], [-6.54, 2.81, 27.94], [-3.29, 5.17, 7.12], [-3.29, 3.13, 6.96], [-1.64, 2.66, 7.74], [-1.65, 0.78, 7.98], [-1.65, 3.48, 9.5], [-1.64, 5.35, 9.72], [-3.29, 0.51, 10.53], [-3.29, 2.69, 10.6], [-3.29, 5.36, 12.63], [-3.29, 3.18, 12.71], [-1.64, 2.67, 13.57], [-1.64, 0.8, 13.73], [-1.64, 3.48, 15.27], [-1.64, 5.36, 15.42], [-3.29, 0.5, 16.28], [-3.29, 2.68, 16.36], [-3.29, 5.36, 18.39], [-3.29, 3.18, 18.47], [-1.64, 2.67, 19.33], [-1.64, 0.8, 19.49], [-1.64, 3.48, 21.03], [-1.64, 5.36, 21.18], [-3.29, 0.5, 22.05], [-3.29, 2.68, 22.13], [-3.28, -0.0, 24.16], [-3.29, 3.19, 24.2], [-1.65, 2.7, 25.07], [-1.67, 0.83, 25.29], [-1.69, 3.56, 26.71], [-1.7, 0.04, 27.01], [-3.37, 0.43, 28.03], [-3.32, 2.82, 27.92], [-0.0, 5.17, 7.12], [-0.0, 3.13, 6.96], [-8.22, 2.66, 7.74], [-8.22, 0.78, 7.98], [-8.22, 3.48, 9.5], [-8.22, 5.35, 9.72], [-0.0, 0.51, 10.53], [-0.0, 2.69, 10.6], [0.0, 5.36, 12.63], [0.0, 3.18, 12.71], [-8.22, 2.67, 13.57], [-8.22, 0.8, 13.73], [-8.22, 3.48, 15.27], [-8.22, 5.36, 15.42], [0.0, 0.5, 16.28], [0.0, 2.68, 16.36], [0.0, 5.36, 18.39], [0.0, 3.18, 18.47], [-8.22, 2.67, 19.33], [-8.22, 0.8, 19.49], [-8.22, 3.48, 21.03], [-8.22, 5.36, 21.18], [0.0, 0.5, 22.05], [0.0, 2.68, 22.13], [-9.86, 0.02, 24.2], [-9.86, 3.2, 24.22], [-8.2, 2.7, 25.08], [-8.18, 0.83, 25.3], [-8.16, 3.56, 26.72], [-8.14, 0.05, 27.02], [0.0, 0.6, 27.78], [0.01, 2.91, 27.83], [-1.58, 0.85, 41.17], [-2.43, 2.19, 39.06], [-1.59, 0.84, 36.8], [-2.46, 2.19, 34.63], [-1.51, 0.76, 32.35], [-2.29, 2.18, 30.41], [-8.98, 4.87, 41.17], [-9.83, 0.84, 39.06], [-8.99, 4.87, 36.8], [-9.87, 0.84, 34.7], [-8.89, 4.93, 32.35], [-9.85, 0.78, 29.72], [-1.58, 3.53, 41.17], [-2.43, 4.87, 39.06], [-1.59, 3.53, 36.8], [-2.5, 4.89, 34.63], [-1.64, 3.52, 32.43], [-2.62, 4.84, 30.08], [-8.98, 2.19, 41.17], [-9.83, 3.53, 39.06], [-8.99, 2.18, 36.8], [-9.86, 3.54, 34.62], [-9.05, 2.18, 32.44], [-0.05, 3.67, 30.4], [-6.51, 0.85, 41.17], [-7.37, 2.19, 39.06], [-6.52, 0.84, 36.8], [-7.4, 2.17, 34.61], [-6.46, 0.87, 32.29], [-7.69, 2.16, 30.39], [-4.05, 4.87, 41.17], [-4.9, 0.84, 39.06], [-4.05, 4.87, 36.8], [-4.95, 0.85, 34.68], [-4.06, 4.88, 32.24], [-4.9, 0.79, 29.73], [-6.51, 3.53, 41.17], [-7.37, 4.87, 39.06], [-6.52, 3.53, 36.8], [-7.38, 4.87, 34.62], [-6.51, 3.56, 32.4], [-7.22, 4.89, 30.15], [-4.05, 2.19, 41.17], [-4.9, 3.53, 39.06], [-4.05, 2.18, 36.8], [-4.92, 3.54, 34.59], [-4.05, 2.11, 32.38], [-4.92, 3.3, 30.31]], "largest_force_eV_per_A": 0.061}, "run_times": ["structure search with the learned potential PET-MAD and D3 (144 atoms): 260 s on 16 vCPUs (AMD EPYC).", "r²SCAN+rVV10 potentials and edges of a bulk crystal in our DFT code (8 atoms): 5 s on 16 vCPUs (AMD EPYC).", "HSE06 band edges of a bulk crystal in our DFT code (8 atoms): 9 s on 16 vCPUs (AMD EPYC).", "r²SCAN+rVV10 relaxation of a slab in our DFT code, 4 runs (48 to 144 atoms): 53 to 1,179 s each on 16 vCPUs (AMD EPYC).", "r²SCAN+rVV10 single point of a slab in our DFT code, 3 runs (48 to 144 atoms): 45 to 413 s each on 16 vCPUs (AMD EPYC, Intel Xeon)."]}